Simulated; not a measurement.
{"property": "how strain changes a point defect's energies", "host": "monoclinic HfO2", "formula": "HfO2", "defect": "Sr on a site of Hf paired with Ti on a site of Hf", "symbol": "Sr_Hf–Ti_Hf", "method": "Plane-wave PAW DFT, in a supercell of 144 sites with one k-point away from Γ, Gaussian smearing of 0.01 eV and no symmetry, at 0 K and without vibrations, dispersion or spin–orbit coupling. Each charge starts from its own lowest site, structure and spin, which a search of many sites, rebonded shapes and random moves had found in r²SCAN and HSE06, without strain and with an older build. HSE06 relaxed the atoms to 0.005 eV/Å without strain, and to 0.01 at each strain of the series. DD-r²SCAN and r²SCAN each moved the atoms again, without strain. Each method has its own lattice and elastic constants, and its cutoff's middle is 510 eV in HSE06, 570 eV in DD-r²SCAN and 570 eV in r²SCAN. DD-r²SCAN is a dielectric-dependent global hybrid on r²SCAN, whose 22.0% of exact exchange is the inverse of r²SCAN's optical permittivity. Each relaxed cell was searched for lower electronic states, with an open shell's net spin held. A strained one starts from the unstrained structure and magnetic order, so another form may come lower under strain. Dipoles come from the stress less the perfect supercell's, averaged over the defect's own symmetry. Charged formation energies have Kumagai and Oba's correction, with r²SCAN's static permittivity and its slope in the strain. Their dipoles take the band edge's own slope, in place of the program's estimated offset.", "known_error": "Against measurements, and as a share of their mean size, HSE06 missed the volumes of 12 dopants in Si, Ge, GaAs and diamond by 20% on average, the pressure shifts of 16 levels in Si, Ge, GaAs and InP by 19%, and the traceless dipoles of 6 defects in Si and diamond by 26%, with every clear sign right. Most of those levels' shifts are largely the band's own. No other host was checked, and so no oxide or nitride.", "definitions": "Strain and stress are positive in tension. The conventional cell's a lies along x and its b in the plane of x and y, and tensors are listed as xx, yy, zz, yz, xz and xy. The elastic dipole is minus the formation energy's slope in the strain, with the atoms' chemical potentials fixed. The relaxation volume is that energy's slope in the pressure, where 1 Å³ is 6.24 meV/GPa. It's the crystal's change of volume at a fixed number of sites. An atom's listed neighbours are only its nearest, and may leave out bonds that are over about a tenth longer. A charged defect's values depend on where its electrons go, and have the Fermi level tied to the valence band's top unless they name the conduction band. Where a strain splits either edge, dipoles and slopes take its mean, while the series takes the highest valence state and the lowest conduction one. Under biaxial strain the crystal is a film on the named plane with a free face, and under uniaxial stress a bar along the named direction with free sides, both by linear elasticity. The values hold only for the printed form and its copies under the host's symmetry. Any form on an unlike site or along an unlike bond wasn't strained, though it can lie close in energy and have slopes of the other sign.", "notes": ["At the charge -3: In the search this pair lay above its separated parts at every Fermi level, so it isn't bound, and would last only while they can't move.", "By the search it can also take the charge 0 and +1, at which it wasn't strained.", "All the methods share a supercell and k-point that needn't have the host's symmetry. Where an unpaired electron has nearly equal orbitals to choose from, that can pick one or turn the dipole."], "host_crystal": {"space_group": "P2_1/c", "a_b_c_Å": {"HSE06": [5.127, 5.174, 5.302], "DD-r²SCAN": [5.102, 5.164, 5.274], "r²SCAN": [5.113, 5.182, 5.295]}, "β_in_HSE06_degrees": 99.6, "volume_per_atom_Å3": {"HSE06": 11.56, "DD-r²SCAN": 11.42, "r²SCAN": 11.53}, "bulk_modulus_GPa": {"HSE06": 209, "DD-r²SCAN": 202, "r²SCAN": 195}, "elastic_constants_in_HSE06_GPa": {"C11": 358, "C12": 180, "C13": 107, "C15": 45, "C22": 421, "C23": 174, "C25": -9, "C33": 305, "C35": 2, "C44": 97, "C46": -11, "C55": 101, "C66": 141}, "band_gap_eV": {"HSE06": 5.72, "DD-r²SCAN": 6.59, "r²SCAN": 4.59}, "gap_under_pressure_meV_per_GPa": {"HSE06": 0.4, "DD-r²SCAN": 7.8, "r²SCAN": 5.4}, "dipole_to_add_per_unit_charge_for_the_conduction_band_in_HSE06_eV": [0.9, 1.7, -2.1, 0.0, -2.7, 0.0]}, "states": [{"charge": -2, "net_spin_μB": 0, "structure_in_HSE06": {"point_group_within_0.1_Å": "1", "in_words": "One Sr has 7 O at 2.27 to 2.50 Å, and lies 0.18 Å from a site of Hf, which in the perfect crystal has 7 neighbours at a mean 2.15 Å. One Ti has 6 O at 1.75 to 2.20 Å, and lies 0.19 Å from a site of Hf, which in the perfect crystal has 7 neighbours at a mean 2.15 Å. The host's other largest moves are O by 0.47 Å and O by 0.39 Å.", "nearest_atoms_Å": ["Sr -1.35 1.27 0.25", "Ti 1.34 -1.27 -0.26", "O 0.63 0.04 0.67", "O -0.23 -2.30 -0.47", "O 0.67 -0.54 -1.99", "O 2.10 -2.52 1.21", "O 2.96 -0.13 -1.06", "O 2.54 -2.75 -1.36", "O -0.23 3.11 -0.48", "O -2.24 -0.23 -1.27", "O -0.59 2.09 2.36", "O -2.70 -0.28 1.56", "O -3.13 2.59 1.38", "O -2.66 2.53 -1.46", "O 2.84 0.04 1.74"]}, "Bader_charges_and_volumes_in_HSE06": "Sr +1.59 e and 14.2 Å³; Ti +2.41 e and 7.1 Å³; the perfect host's Hf +2.77 e and 9.8 Å³; the perfect host's O -1.39 e and 12.5 Å³", "elastic_dipole_eV": {"HSE06": [20.9, 10.0, 12.2, 1.5, 3.5, 7.1], "DD-r²SCAN": [22.2, 10.3, 14.3, 1.4, 3.4, 7.2], "r²SCAN": [21.4, 10.5, 13.4, 1.4, 3.4, 6.7]}, "relaxation_volume_Å3": {"HSE06": 11.3, "DD-r²SCAN": 13.1, "r²SCAN": 12.9}, "relaxation_volume_with_the_Fermi_level_at_the_conduction_band_Å3": {"HSE06": 11.2, "DD-r²SCAN": 10.6, "r²SCAN": 11.2}, "slopes_of_the_formation_energy": {"meV_per_%_of_biaxial_strain": {"(0 0 1)": {"HSE06": -184, "DD-r²SCAN": -178, "r²SCAN": -180}}, "meV_per_%_of_strain_under_uniaxial_stress": {"[1 0 0]": {"HSE06": -138, "DD-r²SCAN": -153, "r²SCAN": -143}}}}, {"charge": -3, "net_spin_μB": 1, "structure_in_HSE06": {"point_group_within_0.04_Å": "1", "in_words": "One Sr has 7 O at 2.28 to 2.50 Å, and lies 0.16 Å from a site of Hf, which in the perfect crystal has 7 neighbours at a mean 2.15 Å. One Ti has 1 O at 1.85 Å, 2 O at 2.01 to 2.06 Å and 3 O at 2.21 to 2.22 Å, and lies 0.15 Å from a site of Hf, which in the perfect crystal has 7 neighbours at a mean 2.15 Å. The host's other largest moves are O by 0.40 Å and O by 0.37 Å. The largest moments, in μB, are 0.87 on Ti.", "nearest_atoms_Å": ["Sr -1.37 1.26 0.25", "Ti 1.37 -1.26 -0.26", "O 0.62 0.16 0.66", "O -0.31 -2.35 -0.47", "O 0.67 -0.55 -2.06", "O 2.11 -2.64 1.30", "O 2.54 -2.77 -1.36", "O 3.04 -0.10 -1.12", "O -0.25 3.10 -0.47", "O -2.26 -0.25 -1.28", "O -0.62 2.07 2.37", "O -2.71 -0.30 1.56", "O -3.15 2.58 1.38", "O -2.68 2.51 -1.47", "O 2.85 -0.03 1.71"]}, "Bader_charges_and_volumes_in_HSE06": "Sr +1.59 e and 14.1 Å³; Ti +2.06 e and 8.4 Å³", "elastic_dipole_eV": {"HSE06": [29.2, 15.1, 13.5, 0.2, 3.4, 6.2], "DD-r²SCAN": [30.9, 15.5, 16.1, 0.1, 3.3, 6.1], "r²SCAN": [29.0, 15.0, 14.7, 0.2, 3.2, 5.9]}, "relaxation_volume_Å3": {"HSE06": 14.9, "DD-r²SCAN": 17.0, "r²SCAN": 16.4}, "relaxation_volume_with_the_Fermi_level_at_the_conduction_band_Å3": {"HSE06": 14.7, "DD-r²SCAN": 13.3, "r²SCAN": 13.8}, "slopes_of_the_formation_energy": {"meV_per_%_of_biaxial_strain": {"(0 0 1)": {"HSE06": -306, "DD-r²SCAN": -300, "r²SCAN": -290}}, "meV_per_%_of_strain_under_uniaxial_stress": {"[1 0 0]": {"HSE06": -200, "DD-r²SCAN": -218, "r²SCAN": -202}}}}], "levels": [{"transition": "(-2/-3)", "above_the_valence_band_eV": {"HSE06": 4.42, "DD-r²SCAN": 4.8, "r²SCAN": 3.95}, "growth_of_its_distance_from_the_valence_band_meV_per_GPa": {"HSE06": 22, "DD-r²SCAN": 24, "r²SCAN": 22}, "growth_of_its_distance_from_the_conduction_band_meV_per_GPa": {"HSE06": -22, "DD-r²SCAN": -16, "r²SCAN": -16}}], "agreement_of_the_methods": "Each of the defect's volumes and slopes has 3 methods. Of the 10 that aren't close to zero, they agree on every sign, and their range is a median 10% of the largest size. They agree on the order of the charges' volumes.", "series_in_HSE06": {"hydrostatic_pressure": {"volume_change_%": [-1.5, 0.0, 1.5], "pressure_GPa": [3.05, 0.0, -3.16], "band_gap_eV": [5.732, 5.718, 5.723], "charge_-2": {"change_in_formation_energy_meV": [233, 0, -213], "mean_distance_from_Sr_to_its_7_nearest_O_Å": [2.38, 2.395, 2.41], "mean_distance_from_Ti_to_its_2_nearest_O_Å": [1.817, 1.82, 1.824]}, "charge_-3": {"change_in_formation_energy_meV": [308, 0, -280], "mean_distance_from_Sr_to_its_7_nearest_O_Å": [2.376, 2.39, 2.405], "mean_distance_from_Ti_to_its_3_nearest_O_Å": [1.978, 1.971, 1.973]}, "(-2/-3)_above_the_valence_band_eV": [4.5, 4.425, 4.357]}, "biaxial_strain_on_(0 0 1)": {"strain_%": [-2.0, -1.0, 0.0, 1.0, 2.0], "stress_GPa": [-8.91, -4.41, 0.0, 4.24, 8.28], "volume_change_per_unit_strain": 1.08, "band_gap_eV": [5.882, 5.782, 5.718, 5.67, 5.63], "rise_of_the_valence_top_beyond_its_mean_slope_meV": [-37, -8, 0, -7, -28], "charge_-2": {"change_in_formation_energy_meV": [393, 190, 0, -181, -355], "mean_distance_from_Sr_to_its_7_nearest_O_Å": [2.374, 2.384, 2.395, 2.406, 2.417], "mean_distance_from_Ti_to_its_2_nearest_O_Å": [1.808, 1.814, 1.82, 1.826, 1.833]}, "charge_-3": {"change_in_formation_energy_meV": [663, 318, 0, -296, -573], "mean_distance_from_Sr_to_its_7_nearest_O_Å": [2.37, 2.379, 2.39, 2.401, 2.412], "mean_distance_from_Ti_to_its_3_nearest_O_Å": [1.957, 1.963, 1.971, 1.98, 1.991]}, "(-2/-3)_above_the_valence_band_eV": [4.694, 4.552, 4.425, 4.309, 4.207]}, "uniaxial_stress_along_[1 0 0]": {"strain_%": [-1.0, 0.0, 1.0], "stress_GPa": [-2.48, 0.0, 2.59], "volume_change_per_unit_strain": 0.49, "band_gap_eV": [5.737, 5.718, 5.7], "charge_-2": {"change_in_formation_energy_meV": [137, 0, -141], "mean_distance_from_Sr_to_its_7_nearest_O_Å": [2.391, 2.395, 2.4], "mean_distance_from_Ti_to_its_2_nearest_O_Å": [1.817, 1.82, 1.823]}, "charge_-3": {"change_in_formation_energy_meV": [199, 0, -205], "mean_distance_from_Sr_to_its_7_nearest_O_Å": [2.386, 2.39, 2.394], "mean_distance_from_Ti_to_its_3_nearest_O_Å": [1.974, 1.971, 1.97]}, "(-2/-3)_above_the_valence_band_eV": [4.487, 4.425, 4.36]}}, "run_times": ["HSE06 relaxation and search for lower states of the perfect supercell, in the DFT code (144 atoms): 42 s on one H200.", "HSE06 relaxation and search for lower states, in the DFT code, 2 runs (144 atoms): 44 to 68 s each on one H100.", "HSE06 relaxations and searches for lower states under strain of the perfect supercell, in the DFT code, 2 runs (144 atoms): 76 to 92 s each on one H200.", "HSE06 relaxations and searches for lower states under strain of the perfect supercell, in the DFT code (144 atoms): 138 s on one H100.", "HSE06 relaxations and searches for lower states under strain, in the DFT code, 2 runs (144 atoms): 280 to 494 s each on one H100.", "DD-r²SCAN relaxation and search for lower states of the perfect supercell, in the DFT code (144 atoms): 56 s on one H200.", "DD-r²SCAN relaxation and search for lower states, in the DFT code, 2 runs (144 atoms): 59 to 95 s each on one H100.", "r²SCAN relaxation and search for lower states of the perfect supercell, in the DFT code (144 atoms): 178 s on 16 vCPUs (AMD EPYC).", "r²SCAN relaxation and search for lower states, in the DFT code, 2 runs (144 atoms): 237 to 718 s each on 16 vCPUs (AMD EPYC 9755, Intel Xeon 6975P-C)."]}